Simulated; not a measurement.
{"material": "I4/mcm SrS₂(112) on Pm-3m BaZrO₃(110)", "family": "junctions of semiconductors and insulators", "design": {"substrate": "BaZrO3", "film": "SrS2", "fit": 1}, "method": "One abrupt interface between two stoichiometric slabs in vacuum, at 0 K, with the film strained to the substrate. Indices are on the axes of each space group's standard setting. Each crystal was relaxed beforehand in r²SCAN+rVV10 in VASP. The learned potential PET-MAD ranked its faces and endings, and with D3 chose the arrangement, and but for magnetic metals and some other magnets set the film's thinning and inner displacements and each slab's far face, which DFT holds as they are. r²SCAN+rVV10 in our DFT code (PAW, 480 eV, dipole correction) relaxed up to 6 Å on each side of the interface, and the same atoms of each slab alone, for up to three pairs of endings. The values are those of the pair with the highest work of separation less the cost of its two cuts, which is the potential's less what the bare slabs gain in DFT. Band edges are those of the unstrained bulk crystals in HSE06, plus any spin–orbit shift from r²SCAN in VASP, lined up by the atoms' potentials in each slab's middle, and followed to the interface along any field there.", "check_against_measurements": {"summary": "The valence offsets were compared with published measurements on 103 pairs, whatever face was measured, and the conduction offsets on 40, many of them derived from measured gaps. They were 0.91 and 0.93 eV off (root mean square). Half of the valence offsets were within 0.38 eV, but 19 missed by over 1 eV, and the worst by 3.9 eV. Sorted afterwards, those with a face that is said to be made neutral by a partly filled plane, or with a warning of a field, did no better than predicting no change, and those with a gap of over 6 eV were about 1.2 eV off. The work and the dipole are unchecked. About a fifth of the library was added after this comparison: most of its magnets, ordered alloys and semimetals, every crystal of over 24 atoms, and those with Pr, Nd or a noble gas.", "properties": {"valence offset": {"bar": "missed, with a mean error in a change of 0.92 eV, against a bar of 0.35 and 1.76 for predicting no change", "least_change_taken_as_resolved": "0.95 eV"}, "conduction offset": {"bar": "missed, with a mean error in a change of 0.70 eV, against a bar of 0.35 and 1.42 for predicting no change", "least_change_taken_as_resolved": "0.95 eV"}}}, "known_limit": "Our DFT code often warns that a k-mesh, which is shifted off Γ, lacks the crystal's symmetry. For 107 bulk crystals with that warning, the HSE06 gaps were within 0.1 eV of VASP's. Its effect on the slabs is untested.", "warnings": ["Nothing tests how far the two crystals would react in time, or whether this interface could be grown. Other faces, endings or oxygen contents can give very different values."], "caution": "Some of these results are doubtful; see the notes after them.", "substrate": {"formula": "BaZrO3", "space_group": "Pm-3m", "lattice_lengths_A": [4.195, 4.195, 4.195], "face": "(110)", "cells_in_the_ending": 1, "outer_planes_before_relaxing": "O, BaZrO at 1.5 Å, O₂ at 3.0 Å (the cut goes through a plane of O₂, and leaves it partly filled, with O)", "on_the_relaxed_bare_face": "each element's outermost atom lies at a depth of 0.0 Å for O, 1.0 Å for Ba and 1.1 Å for Zr", "hse06_gap_eV": 4.68, "r2scan_rvv10_gap_without_spin_orbit_coupling_eV": 3.74, "spin_orbit_coupling_included": true, "bare_ionisation_energy_eV": 7.01, "bare_electron_affinity_eV": 2.33}, "film": {"formula": "SrS2", "space_group": "I4/mcm", "lattice_lengths_A": [6.103, 6.103, 7.635], "face": "(112)", "cells_in_the_ending": 1, "outer_planes_before_relaxing": "S, Sr₂S₂ at 0.7 Å, S at 1.4 Å, S at 2.9 Å", "on_the_relaxed_bare_face": "each element's outermost atom lies at a depth of 0.0 Å for S and 0.8 Å for Sr", "note": "The lattice lengths are the unstrained crystal's, and the bare levels the strained film's.", "hse06_gap_eV": 2.38, "r2scan_rvv10_gap_without_spin_orbit_coupling_eV": 1.68, "spin_orbit_coupling_included": true, "bare_ionisation_energy_eV": 4.29, "bare_electron_affinity_eV": 1.91}, "fit": "1 cell of SrS₂(112) on 2 of BaZrO₃(110), with [11-1] along [1-10], in 49.8 Å² and 112 atoms; the film is strained by +3.0% and −2.8% in the plane and −0.4% along its normal", "values": {"valence_offset_eV": 3.04, "conduction_offset_eV": 0.73, "work_of_separation_J_per_m2": 1.54, "shortest_distance_across_A": 2.54, "interface_dipole_eV": 0.32, "alignment": "staggered (type II), with the lower conduction edge in BaZrO₃ and the higher valence edge in SrS₂"}, "standard_errors": {}, "definitions": {"valence_offset_eV": "The film's valence edge less the substrate's.", "conduction_offset_eV": "The film's conduction edge less the substrate's.", "work_of_separation_J_per_m2": "The energy to part the interface into two relaxed slabs, with the film still strained.", "shortest_distance_across_A": "The shortest distance between an atom of the substrate and one of the film.", "interface_dipole_eV": "How far joining raises the film's levels against the substrate's, from where a common vacuum level puts them."}, "search": ["the learned potential PET-MAD, with D3's dispersion, relaxed 32 placings, and has a work of separation of 1.58 J/m² for this one", "BaZrO₃ ends, before relaxing and in one cell of its face, in O, BaZrO at 1.5 Å, O₂ at 3.0 Å (the cut goes through a plane of O₂, and leaves it partly filled, with O)", "SrS₂ ends, before relaxing and in one cell of its face, in S, Sr₂S₂ at 0.7 Å, S at 1.4 Å, S at 2.9 Å"], "other_endings": [], "bonding": "shortest distance across 2.54 Å (Sr–O, the film's atom first); contacts within 1.17 times their covalent radii and 0.7 Å of both atoms' shortest: Sr–O 8.0 per nm² at 2.54–2.94 Å, S–Zr 4.0 per nm² at 2.77–3.23 Å, S–Ba 4.0 per nm² at 3.21–3.22 Å", "structure": {"cell_A": [[0.0, 5.932, 0.0], [-8.389, 0.0, 0.0], [0.0, 0.0, 53.76]], "symbols": "O Ba Zr O O O Ba Zr O O O Ba Zr O O O Ba Zr O O O Ba Zr O O O Ba Zr O O O Ba Zr O O O Ba Zr O O O Ba Zr O O O Ba Zr O O O Ba Zr O O O Ba Zr O O O Ba Zr O O O Ba Zr O O S Sr Sr S S S S Sr Sr S S S S Sr Sr S S S S Sr Sr S S S S Sr Sr S S S S Sr Sr S S S S Sr Sr S S S", "substrate_atoms": 70, "positions_from_the_learned_potential_A": [[-2.09, 4.79, 7.11], [-4.19, 0.05, 8.1], [-2.1, 3.19, 8.17], [-4.19, 2.8, 8.05], [-2.1, 1.33, 9.49], [-2.1, 4.26, 9.82], [-4.19, 2.97, 11.15], [-2.1, 0.04, 11.1], [-4.19, 5.91, 11.1], [-2.1, 4.45, 12.6], [-2.1, 1.48, 12.6], [-4.19, 0.0, 14.09], [-2.1, 2.97, 14.09], [-4.19, 2.97, 14.09], [-2.1, 1.48, 15.57], [-2.1, 4.45, 15.57], [-4.19, 2.97, 17.05], [-2.1, 0.0, 17.05], [-4.19, 0.0, 17.05], [-2.1, 4.45, 18.53], [-2.1, 1.48, 18.53], [-4.19, 0.0, 20.02], [-2.1, 2.97, 20.02], [-4.19, 2.97, 20.02], [-2.1, 1.48, 21.5], [-2.1, 4.45, 21.5], [-4.2, 2.99, 22.96], [-2.09, 0.01, 22.97], [-4.2, 5.91, 22.99], [-2.07, 4.29, 24.28], [-2.13, 1.3, 24.6], [-4.15, 0.1, 25.92], [-2.1, 3.09, 25.89], [-4.2, 2.99, 25.84], [-2.05, 4.6, 27.12], [-6.29, 4.79, 7.11], [-8.39, 0.05, 8.1], [-6.29, 3.19, 8.17], [-8.39, 2.8, 8.05], [-6.29, 1.33, 9.49], [-6.29, 4.26, 9.82], [-8.39, 2.97, 11.15], [-6.29, 0.04, 11.1], [-8.39, 5.91, 11.1], [-6.29, 4.45, 12.6], [-6.29, 1.48, 12.6], [0.0, 0.0, 14.09], [-6.29, 2.97, 14.09], [0.0, 2.97, 14.09], [-6.29, 1.48, 15.57], [-6.29, 4.45, 15.57], [0.0, 2.97, 17.05], [-6.29, 0.0, 17.05], [0.0, 0.0, 17.05], [-6.29, 4.45, 18.53], [-6.29, 1.48, 18.53], [0.0, 0.0, 20.02], [-6.29, 2.97, 20.02], [0.0, 2.97, 20.02], [-6.29, 1.48, 21.5], [-6.29, 4.45, 21.5], [-8.39, 2.99, 22.95], [-6.29, 0.02, 22.99], [-8.39, 0.02, 22.98], [-6.34, 4.34, 24.39], [-6.26, 1.3, 24.63], [-0.01, 0.09, 25.93], [-6.3, 3.08, 25.94], [-0.01, 2.84, 25.86], [-6.4, 4.37, 27.38], [-2.28, 4.11, 46.65], [-0.22, 2.14, 45.85], [-4.35, 2.15, 45.85], [-7.53, 5.06, 45.95], [-5.42, 5.06, 45.95], [-2.28, 5.76, 45.33], [-6.47, 1.64, 43.79], [-4.38, 5.37, 43.11], [-0.18, 5.37, 43.11], [-3.33, 2.39, 43.09], [-1.23, 2.38, 43.09], [-6.47, 3.24, 42.4], [-2.28, 4.9, 40.92], [-0.18, 2.74, 40.25], [-4.38, 2.75, 40.25], [-7.52, 5.69, 40.25], [-5.42, 5.73, 40.25], [-2.27, 0.59, 39.58], [-6.47, 2.29, 38.08], [-4.37, 0.14, 37.41], [-0.18, 0.15, 37.4], [-3.33, 3.09, 37.4], [-1.22, 3.12, 37.4], [-6.47, 3.92, 36.73], [-2.28, 5.62, 35.23], [-0.18, 3.46, 34.56], [-4.38, 3.48, 34.55], [-7.52, 0.48, 34.56], [-5.42, 0.52, 34.56], [-2.27, 1.31, 33.88], [-6.45, 3.02, 32.39], [-4.39, 0.86, 31.68], [-0.16, 0.82, 31.72], [-3.33, 3.79, 31.73], [-1.22, 3.78, 31.73], [-6.47, 4.63, 31.02], [-2.27, 0.27, 29.7], [-0.13, 4.02, 28.84], [-4.36, 4.09, 28.85], [-7.54, 1.16, 28.85], [-5.44, 1.29, 28.63], [-2.32, 1.9, 28.38]], "relaxed_positions_A": [[-2.09, 4.79, 7.11], [-4.19, 0.05, 8.1], [-2.1, 3.19, 8.17], [-4.19, 2.8, 8.05], [-2.1, 1.33, 9.49], [-2.1, 4.26, 9.82], [-4.19, 2.97, 11.15], [-2.1, 0.04, 11.1], [-4.19, 5.91, 11.1], [-2.1, 4.45, 12.6], [-2.1, 1.48, 12.6], [-4.19, 0.0, 14.09], [-2.1, 2.97, 14.09], [-4.19, 2.97, 14.09], [-2.1, 1.48, 15.57], [-2.1, 4.45, 15.57], [-4.19, 2.97, 17.05], [-2.1, 0.0, 17.05], [-4.19, 0.0, 17.05], [-2.1, 4.45, 18.53], [-2.1, 1.48, 18.53], [-4.19, 0.0, 20.02], [-2.1, 2.97, 20.02], [-4.19, 2.97, 20.02], [-2.1, 1.48, 21.5], [-2.1, 4.45, 21.5], [-4.2, 2.99, 22.97], [-2.09, 0.01, 22.97], [-4.2, 5.91, 22.98], [-2.05, 4.29, 24.28], [-2.13, 1.3, 24.6], [-4.14, 0.08, 25.92], [-2.09, 3.08, 25.88], [-4.2, 3.01, 25.81], [-2.06, 4.6, 27.12], [-6.29, 4.79, 7.11], [-8.39, 0.05, 8.1], [-6.29, 3.19, 8.17], [-8.39, 2.8, 8.05], [-6.29, 1.33, 9.49], [-6.29, 4.26, 9.82], [-8.39, 2.97, 11.15], [-6.29, 0.04, 11.1], [-8.39, 5.91, 11.1], [-6.29, 4.45, 12.6], [-6.29, 1.48, 12.6], [0.0, 0.0, 14.09], [-6.29, 2.97, 14.09], [0.0, 2.97, 14.09], [-6.29, 1.48, 15.57], [-6.29, 4.45, 15.57], [0.0, 2.97, 17.05], [-6.29, 0.0, 17.05], [0.0, 0.0, 17.05], [-6.29, 4.45, 18.53], [-6.29, 1.48, 18.53], [0.0, 0.0, 20.02], [-6.29, 2.97, 20.02], [0.0, 2.97, 20.02], [-6.29, 1.48, 21.5], [-6.29, 4.45, 21.5], [-8.38, 2.98, 22.97], [-6.29, 0.01, 23.0], [-8.39, 0.03, 22.97], [-6.34, 4.34, 24.39], [-6.27, 1.31, 24.63], [-0.01, 0.08, 25.95], [-6.29, 3.07, 25.94], [-0.01, 2.84, 25.87], [-6.4, 4.38, 27.37], [-2.29, 4.1, 46.67], [-0.22, 2.13, 45.87], [-4.35, 2.13, 45.87], [-7.54, 5.05, 45.97], [-5.43, 5.05, 45.96], [-2.29, 5.74, 45.35], [-6.48, 1.62, 43.8], [-4.39, 5.36, 43.13], [-0.19, 5.35, 43.13], [-3.34, 2.37, 43.1], [-1.24, 2.37, 43.11], [-6.48, 3.22, 42.42], [-2.29, 4.88, 40.94], [-0.18, 2.72, 40.27], [-4.39, 2.74, 40.27], [-7.53, 5.67, 40.27], [-5.43, 5.71, 40.27], [-2.28, 0.58, 39.59], [-6.48, 2.28, 38.09], [-4.38, 0.12, 37.42], [-0.19, 0.13, 37.42], [-3.34, 3.07, 37.42], [-1.23, 3.11, 37.42], [-6.48, 3.9, 36.75], [-2.29, 5.61, 35.24], [-0.18, 3.45, 34.57], [-4.39, 3.46, 34.57], [-7.53, 0.47, 34.57], [-5.43, 0.51, 34.57], [-2.28, 1.3, 33.9], [-6.46, 3.01, 32.39], [-4.39, 0.84, 31.71], [-0.18, 0.8, 31.75], [-3.34, 3.77, 31.74], [-1.23, 3.76, 31.73], [-6.49, 4.62, 31.02], [-2.28, 0.28, 29.71], [-0.16, 3.99, 28.84], [-4.37, 4.09, 28.87], [-7.57, 1.13, 28.88], [-5.49, 1.33, 28.55], [-2.36, 1.87, 28.36]], "largest_force_eV_per_A": 0.013}, "notes_on_the_results": {"warnings": ["BaZrO₃'s bare levels, and so the dipole, are those of its partly filled plane, and may be far from a real surface's. So may the line-up, where the crystals hardly bond."]}, "run_times": ["structure search with the learned potential PET-MAD and D3 (112 atoms): 184 s on 16 vCPUs (Intel Xeon).", "r²SCAN+rVV10 potentials and edges of a bulk crystal in our DFT code, 2 runs (5 to 6 atoms): 5 s each on 16 vCPUs (AMD EPYC).", "HSE06 band edges of a bulk crystal in our DFT code, 2 runs (5 to 6 atoms): 5 to 10 s each on 16 vCPUs (AMD EPYC).", "r²SCAN+rVV10 relaxation of a slab in our DFT code, 3 runs (42 to 112 atoms): 35 to 664 s each on 16 vCPUs (AMD EPYC, Intel Xeon).", "r²SCAN+rVV10 single point of a slab in our DFT code, 3 runs (42 to 112 atoms): 40 to 165 s each on 16 vCPUs (AMD EPYC)."]}